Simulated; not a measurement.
{"formula": "Fr4TiSe4", "space_group": "I-42m", "property": "relaxed structure and formation energy", "method": {"name": "r²SCAN+rVV10", "program": "dft", "known_error": "On compounds with a large volume per atom in our tests, it missed measured formation enthalpies by 0.06 eV per atom and volumes by 1.7% on average."}, "notes": ["A learned potential took the relaxation's first steps, and DFT finished it. No distortion of lower symmetry was looked for, except any that an order of spins or orbitals brings, so the crystal may be unstable against one.", "The values with spin–orbit coupling rest on a further run, with no atom moved. All the others leave it out.", "The hull is built from a list of measured and predicted phases of these elements, in the same method. Most of those were relaxed by a learned potential and then loosely by DFT, which in a few left the potential's cell as it was.", "Our list of phases has no other structure of this formula, so none was compared.", "Nearly all the compounds of Fr from which the hull is built are copies of like elements' compounds, so a missing competing phase is likelier than usual.", "Francium has no stable isotope, so this crystal is radioactive.", "The gap in r²SCAN+rVV10 is typically 20 to 30% too narrow, by our tests.", "With spin–orbit coupling a gap in r²SCAN+rVV10 is usually too narrow, so it needn't be nearer the real one than the gap without."], "structure": {"cell": {"a": 7.26, "c": 14.431}, "sites": [["Fr", "8i", 0.1948, 0.1948, 0.3547], ["Ti", "2a", 0, 0, 0], ["Se", "8i", 0.1899, 0.1899, 0.0974]], "relaxed_in": "r²SCAN+rVV10", "before_relaxation": {"source": "a guess, made by putting other elements into another crystal's structure, with its cell estimated from like compounds, by learned potentials and a fit to DFT's volumes", "space_group": "I-42m", "cell": {"a": 7.37, "c": 14.441}, "sites": [["Fr", "8i", 0.1941, 0.1941, 0.3575], ["Ti", "2a", 0, 0, 0], ["Se", "8i", 0.1897, 0.1897, 0.0997]]}}, "values": {"formation_energy_eV_per_atom": -1.418, "energy_above_hull_meV_per_atom": 0, "band_gap_eV": 2.4, "gap_is_direct": true, "least_direct_gap_eV": 2.4, "density_g_per_cm3": 5.48, "volume_Å3_per_atom": 42.25, "magnetic_order": "none", "formation_energy_with_spin_orbit_eV_per_atom": -1.422, "band_gap_with_spin_orbit_eV": 2.29, "least_direct_gap_with_spin_orbit_eV": 2.29, "dimensions_of_bonding": 3, "is_polar": false, "nearest_neighbours_Å": {"Ti–Se": 2.4, "Fr–Se": 3.7}, "neighbours": {"Fr": "6 Se at 3.70 to 3.82 Å and 1 Ti at 3.77 Å", "Ti": "4 Se at 2.40 Å [TiSe₄ tetrahedron]", "Se": "1 Ti at 2.40 Å and 6 Fr at 3.70 to 3.82 Å"}, "shortest_distances_of_other_pairs_Å": {"Fr–Fr": 4.0}, "lowest_mixture_of_other_formulas": [{"formula": "Fr2TiSe3", "space_group": "Cmcm", "share_of_atoms": 0.667, "formation_energy_eV_per_atom": -1.47, "structure_is_by_analogy": true}, {"formula": "Fr2Se", "space_group": "Pnma", "share_of_atoms": 0.333, "formation_energy_eV_per_atom": -1.234, "structure_is_by_analogy": true}], "energy_above_that_mixture_meV_per_atom": -27}, "notes_on_the_results": {"notes": ["The formation energy is relative to bcc Fr (a calculated form, as the solid has never been made), ω-Ti (lower in r²SCAN+rVV10 than its usual form) and trigonal Se.", "The relaxed crystal is itself among the listed phases, one built by analogy with a form of Cs₄TiSe₄.", "No moments survive from a start with parallel spins.", "The band gap is direct, at the zone-boundary point k = (0, 0, 1). Here k is in the reciprocal axes of the conventional cell."]}, "run_times": {"relaxation_and_ground_state": ["The learned potential PET-MAD, first guess at the structure, which DFT may not use (9 atoms): 11 s on 4 vCPUs (AMD EPYC).", "r²SCAN+rVV10 single point, 2 runs (9 atoms): 62 s (16 k-points) and 2.5 min (3×3×3 k-mesh, spin-polarised) on 4 vCPUs (Intel Xeon).", "r²SCAN+rVV10 relaxation (9 atoms, 3×3×3 k-mesh, 8 steps): 7.6 min on 4 vCPUs (Intel Xeon).", "r²SCAN+rVV10 relaxation (9 atoms, 5×5×5 k-mesh, 2 steps): 42 s on 16 vCPUs (Intel Xeon).", "r²SCAN+rVV10 single point with band energies, 3 runs (9 atoms, 32 k-points): from 80 s (bands at 17 k-points) to 2.0 min (bands at 41 k-points) on 4 vCPUs (Intel Xeon), summing to 4.8 min.", "r²SCAN+rVV10+SOC single point with band energies, 2 runs (9 atoms, 16 k-points): 55 s (bands at 6 k-points) and 85 s (with a search for the band edges over many further k-points) on 16 vCPUs.", "Together these used 1.9 vCPU-hours."]}}